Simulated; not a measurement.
{"series": "O replaced by 2 F, on bare monoclinic HfO₂(-111)", "what_changes": "the coverage", "about": "These values are gathered from the members' own records, and the series may have further members that aren't given here. A pair of members is compared in the methods that have both. The methods disagree on it if two put it in opposite orders, each by more than any stated margin, and it's otherwise too close to tell if one is within that margin. Signs are counted likewise. A percentage is null where the mean size is within the margin. Agreement between methods doesn't show that they're right.", "quantities": [{"quantity": "the mean energy of O(surface) + 2 HF(g) → 2 F(surface) + H₂O(g), in eV", "methods_and_checks": ["r²SCAN+rVV10, on the lowest structures that a search on learned potentials and DFT's relaxations found. A mean or a change counts from the starting surface. RPBE, rev-vdW-DF2 and HSE06 are single points on the r²SCAN+rVV10 structures and lattice, and of those only rev-vdW-DF2 has dispersion. The cell keeps the untreated lattice, so a modified layer can be strained. Energies have no zero-point, thermal or spin–orbit terms, and none is a barrier. These values haven't been checked against measurements."], "members": [{"member": "0.8 per nm², or 1/3 for each (1×1) cell of the unreconstructed face", "note": "The added atoms lie on the surface, and break none of its back bonds.", "r²SCAN+rVV10": -2.7, "RPBE": -1.92, "rev-vdW-DF2": -2.37, "HSE06": -2.33}, {"member": "1.5 per nm², or 2/3 for each (1×1) cell of the unreconstructed face", "note": "The added atoms lie on the surface, and break none of its back bonds.", "r²SCAN+rVV10": -2.63, "RPBE": -1.87, "rev-vdW-DF2": -2.31, "HSE06": -2.27}, {"member": "3.1 per nm², or 4/3 for each (1×1) cell of the unreconstructed face", "note": "The added atoms lie on the surface, and break none of its back bonds.", "r²SCAN+rVV10": -2.39, "RPBE": -1.68, "rev-vdW-DF2": -2.08, "HSE06": -2.08}, {"member": "5.3 per nm², or 7/3 for each (1×1) cell of the unreconstructed face", "note": "Back bonds broken in the cell, besides those of the atoms that were exchanged: 0. Added atoms that lie beneath a neighbour: 2.", "r²SCAN+rVV10": -2.07, "RPBE": -1.42, "rev-vdW-DF2": -1.77, "HSE06": -1.77}, {"member": "6.9 per nm², or 3 for each (1×1) cell of the unreconstructed face", "note": "Back bonds broken in the cell, besides those of the atoms that were exchanged: 0. Added atoms that lie beneath a neighbour: 6.", "r²SCAN+rVV10": -1.92, "RPBE": -1.34, "rev-vdW-DF2": -1.64, "HSE06": -1.64}, {"member": "10.7 per nm², or 14/3 for each (1×1) cell of the unreconstructed face", "note": "Back bonds broken in the cell, besides those of the atoms that were exchanged: 1. Added atoms that lie beneath a neighbour: 9. Atoms other than H, N, O, S and halogens that lie over 1.2 Å from the starting places that they best match: 2 Hf (up to 2.6 Å; 2 lifted by over 1.5 Å, and at most 2.4).", "r²SCAN+rVV10": -1.69, "RPBE": -1.2, "rev-vdW-DF2": -1.44, "HSE06": -1.44}], "agreement": {"margin": 0.03, "all methods": {"on_each_member's_sign": {"agree": 6, "disagree": 0}, "on_each_pair's_order": {"agree": 15, "disagree": 0}}, "RPBE against r²SCAN+rVV10": {"on_each_member's_sign": {"agree": 6, "disagree": 0}, "on_each_pair's_order": {"agree": 15, "disagree": 0}, "mean_difference": 0.662, "mean_absolute_difference_as_percent_of_the_mean_size": 29.6, "mean_absolute_difference_in_changes_between_members_as_percent_of_their_mean_size": 27.3}, "rev-vdW-DF2 against r²SCAN+rVV10": {"on_each_member's_sign": {"agree": 6, "disagree": 0}, "on_each_pair's_order": {"agree": 15, "disagree": 0}, "mean_difference": 0.298, "mean_absolute_difference_as_percent_of_the_mean_size": 13.4, "mean_absolute_difference_in_changes_between_members_as_percent_of_their_mean_size": 7.1}, "HSE06 against r²SCAN+rVV10": {"on_each_member's_sign": {"agree": 6, "disagree": 0}, "on_each_pair's_order": {"agree": 15, "disagree": 0}, "mean_difference": 0.312, "mean_absolute_difference_as_percent_of_the_mean_size": 14.0, "mean_absolute_difference_in_changes_between_members_as_percent_of_their_mean_size": 11.3}}}, {"quantity": "the rise of the vacuum level over the slab's inside, in eV", "methods_and_checks": [{"for": ["0.8 per nm², or 1/3 for each (1×1) cell of the unreconstructed face", "1.5 per nm², or 2/3 for each (1×1) cell of the unreconstructed face", "3.1 per nm², or 4/3 for each (1×1) cell of the unreconstructed face"], "about": "r²SCAN+rVV10, on the lowest structures that a search on learned potentials and DFT's relaxations found. A mean or a change counts from the starting surface. RPBE, rev-vdW-DF2 and HSE06 are single points on the r²SCAN+rVV10 structures and lattice, and of those only rev-vdW-DF2 has dispersion. The cell keeps the untreated lattice, so a modified layer can be strained. Energies have no zero-point, thermal or spin–orbit terms, and none is a barrier. These values haven't been checked against measurements."}, {"for": ["5.3 per nm², or 7/3 for each (1×1) cell of the unreconstructed face", "6.9 per nm², or 3 for each (1×1) cell of the unreconstructed face", "10.7 per nm², or 14/3 for each (1×1) cell of the unreconstructed face"], "about": "r²SCAN+rVV10, on the lowest structures that a search on learned potentials and DFT's relaxations found. A mean or a change counts from the starting surface. RPBE, rev-vdW-DF2 and HSE06 are single points on the r²SCAN+rVV10 structures and lattice, and of those only rev-vdW-DF2 has dispersion. The cell keeps the untreated lattice, so a modified layer can be strained. Energies have no zero-point, thermal or spin–orbit terms, and none is a barrier. These values haven't been checked against measurements. A rebuilt layer's shift of levels depends on the structure that its search ended in, which all the methods share. In 76 such layers a second search moved it by a mean 22% (0.24 eV) in r²SCAN+rVV10, and by up to 2 eV, with a change of sign. It moved 78 plain overlayers' shifts by a mean 4%, and seven of those by 0.05 to 0.5 eV."}], "members": [{"member": "0.8 per nm², or 1/3 for each (1×1) cell of the unreconstructed face", "r²SCAN+rVV10": 0.05, "RPBE": 0.06, "rev-vdW-DF2": 0.05, "HSE06": 0.05}, {"member": "1.5 per nm², or 2/3 for each (1×1) cell of the unreconstructed face", "r²SCAN+rVV10": 0.11, "RPBE": 0.12, "rev-vdW-DF2": 0.11, "HSE06": 0.12}, {"member": "3.1 per nm², or 4/3 for each (1×1) cell of the unreconstructed face", "r²SCAN+rVV10": 0.54, "RPBE": 0.55, "rev-vdW-DF2": 0.52, "HSE06": 0.59}, {"member": "5.3 per nm², or 7/3 for each (1×1) cell of the unreconstructed face", "r²SCAN+rVV10": 1.58, "RPBE": 1.54, "rev-vdW-DF2": 1.49, "HSE06": 1.71}, {"member": "6.9 per nm², or 3 for each (1×1) cell of the unreconstructed face", "r²SCAN+rVV10": 2.6, "RPBE": 2.5, "rev-vdW-DF2": 2.43, "HSE06": 2.81}, {"member": "10.7 per nm², or 14/3 for each (1×1) cell of the unreconstructed face", "r²SCAN+rVV10": 2.04, "RPBE": 1.98, "rev-vdW-DF2": 1.91, "HSE06": 2.21}], "agreement": {"margin": 0.03, "all methods": {"on_each_member's_sign": {"agree": 6, "disagree": 0}, "on_each_pair's_order": {"agree": 15, "disagree": 0}}, "RPBE against r²SCAN+rVV10": {"on_each_member's_sign": {"agree": 6, "disagree": 0}, "on_each_pair's_order": {"agree": 15, "disagree": 0}, "mean_difference": -0.0283, "mean_absolute_difference_as_percent_of_the_mean_size": 3.3, "mean_absolute_difference_in_changes_between_members_as_percent_of_their_mean_size": 4.1}, "rev-vdW-DF2 against r²SCAN+rVV10": {"on_each_member's_sign": {"agree": 6, "disagree": 0}, "on_each_pair's_order": {"agree": 15, "disagree": 0}, "mean_difference": -0.0683, "mean_absolute_difference_as_percent_of_the_mean_size": 5.9, "mean_absolute_difference_in_changes_between_members_as_percent_of_their_mean_size": 6.7}, "HSE06 against r²SCAN+rVV10": {"on_each_member's_sign": {"agree": 6, "disagree": 0}, "on_each_pair's_order": {"agree": 15, "disagree": 0}, "mean_difference": 0.095, "mean_absolute_difference_as_percent_of_the_mean_size": 8.2, "mean_absolute_difference_in_changes_between_members_as_percent_of_their_mean_size": 8.2}}}, {"quantity": "the energy to take off HfF₄(g), in eV", "methods_and_checks": ["r²SCAN+rVV10. Each value is one local removal from the lowest structure that a search found, with ligands from within 5 Å. What stays behind was only relaxed, so a value is an upper bound, and can jump by several eV between members with the atom that was within reach and how well its hole heals. All the methods share those structures, so their agreement doesn't make such a jump a trend in etching. None has been checked against a measurement. RPBE, rev-vdW-DF2 and HSE06 are single points on the r²SCAN+rVV10 structures and lattice, and of those only rev-vdW-DF2 has dispersion. The cell keeps the untreated lattice, so a modified layer can be strained. Energies have no zero-point, thermal or spin–orbit terms, and none is a barrier."], "members": [{"member": "1.5 per nm², or 2/3 for each (1×1) cell of the unreconstructed face", "note": "Bonds cut: 6 Hf–O and 6 Hf–F. It had none of its 4 ligands, and took 4 from other atoms.", "r²SCAN+rVV10": 8.4, "RPBE": 4.45, "rev-vdW-DF2": 7.16, "HSE06": 6.85}, {"member": "3.1 per nm², or 4/3 for each (1×1) cell of the unreconstructed face", "note": "Bonds cut: 6 Hf–O and 6 Hf–F. It had 1 of its 4 ligands, and took 3 from other atoms.", "r²SCAN+rVV10": 7.02, "RPBE": 3.22, "rev-vdW-DF2": 5.83, "HSE06": 5.45}, {"member": "5.3 per nm², or 7/3 for each (1×1) cell of the unreconstructed face", "note": "Bonds cut: 3 Hf–O and 5 Hf–F. It had 4 of its 4 ligands, but by the net change it left 1 of those behind, and took 1 from other atoms.", "r²SCAN+rVV10": 5.47, "RPBE": 2.27, "rev-vdW-DF2": 4.46, "HSE06": 4.09}, {"member": "6.9 per nm², or 3 for each (1×1) cell of the unreconstructed face", "note": "Bonds cut: 5 Hf–O and 5 Hf–F. It had 2 of its 4 ligands, but by the net change it left 1 of those behind, and took 3 from other atoms.", "r²SCAN+rVV10": 4.85, "RPBE": 1.85, "rev-vdW-DF2": 3.94, "HSE06": 3.48}, {"member": "10.7 per nm², or 14/3 for each (1×1) cell of the unreconstructed face", "note": "Bonds cut: 4 Hf–F. It had 4 of its 4 ligands already.", "r²SCAN+rVV10": 3.48, "RPBE": 1.4, "rev-vdW-DF2": 2.77, "HSE06": 2.55}], "agreement": {"margin": 0.03, "all methods": {"on_each_member's_sign": {"agree": 5, "disagree": 0}, "on_each_pair's_order": {"agree": 10, "disagree": 0}}, "RPBE against r²SCAN+rVV10": {"on_each_member's_sign": {"agree": 5, "disagree": 0}, "on_each_pair's_order": {"agree": 10, "disagree": 0}, "mean_difference": -3.21, "mean_absolute_difference_as_percent_of_the_mean_size": 54.9, "mean_absolute_difference_in_changes_between_members_as_percent_of_their_mean_size": 37.8}, "rev-vdW-DF2 against r²SCAN+rVV10": {"on_each_member's_sign": {"agree": 5, "disagree": 0}, "on_each_pair's_order": {"agree": 10, "disagree": 0}, "mean_difference": -1.01, "mean_absolute_difference_as_percent_of_the_mean_size": 17.3, "mean_absolute_difference_in_changes_between_members_as_percent_of_their_mean_size": 11.2}, "HSE06 against r²SCAN+rVV10": {"on_each_member's_sign": {"agree": 5, "disagree": 0}, "on_each_pair's_order": {"agree": 10, "disagree": 0}, "mean_difference": -1.36, "mean_absolute_difference_as_percent_of_the_mean_size": 23.3, "mean_absolute_difference_in_changes_between_members_as_percent_of_their_mean_size": 12.2}}}]}